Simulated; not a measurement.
{"series": "Core-level shifts of the host's atoms around a guest on a site of Ge next to Y on a site of Ge in quartz-type GeO₂", "what_changes": "the guest and the charge, and with them at times the shape or the kind of site", "about": "These values are gathered from the members' own records, and the series may have further members that aren't given here. A pair of members is compared in the methods that have both. The methods disagree on it if two put it in opposite orders, each by more than any stated margin, and it's otherwise too close to tell if one is within that margin. Signs are counted likewise. A percentage is null where the mean size is within the margin. Agreement between methods doesn't show that they're right.", "quantities": [{"quantity": "the O 1s shift of any O that is bonded to H, or else of the defect's own O, or else of the one whose bonds it changes most, or if our count of bonds finds none, of the one within 5.5 Å that has the largest initial-state shift, against its own site in the perfect crystal (or, if it's on none, the mean of the sites), in eV", "methods_and_checks": ["Each is a ΔSCF shift in VASP, with a whole core hole, on r²SCAN's structure in a cell of 126 sites, and is positive for a higher binding energy. A small v is a vacancy. This method missed its lab check: r²SCAN's shifts of hosts' atoms were a mean 56% off those measured for the same bonds at surfaces, at interfaces and in films, mostly too large at charged defects and too small at neutral ones, and its shifts of guests were 89% off. That of Si–H in silicon had the wrong sign, and no metal's line was checked."], "members": [{"member": "Al_Ge–Y_Ge(0)", "note": "The O is bonded to the defect's own O, and has 1 O at 1.50 Å, 1 Al at 1.87 Å and 1 Y at 2.26 Å. Another O's initial-state shift in r²SCAN is the other way, -1.48 eV against this one's +1.15. With the hole the lowest empty level lies only 0.17 eV in PBEsol above the highest filled one, at this k-point. So some charge may have fallen towards that hole, or another final state may lie close by, and this shift is less sure.", "r²SCAN": 1.15, "HSE06": 1.26, "PBEsol": 1.1}, {"member": "P_Ge–Y_Ge(0)", "note": "The O is on or near a site of its own, 1.5 Å from the nearest part of the defect, and has 1 P at 1.49 Å and 1 Y at 2.20 Å.", "r²SCAN": 0.16, "HSE06": 0.15, "PBEsol": 0.14}, {"member": "Si_Ge–Y_Ge(-1)", "note": "The O is on or near a site of its own, 1.6 Å from the nearest part of the defect, and has 1 Si at 1.58 Å and 1 Y at 2.10 Å.", "r²SCAN": -2.18, "HSE06": -2.24, "PBEsol": -2.13}, {"member": "Y_Ge–Y_Ge(0)", "note": "The O is part of the defect itself, on no site of O's own or sharing one, and has 1 O at 1.47 Å, 1 Ge at 1.81 Å and 1 Y at 2.52 Å. Another O's initial-state shift in r²SCAN is the other way, -1.70 eV against this one's +1.83. With the hole the lowest empty level lies only 0.08 eV in r²SCAN and 0.02 eV in PBEsol above the highest filled one, at this k-point. So some charge may have fallen towards that hole, or another final state may lie close by, and this shift is less sure.", "r²SCAN": 1.72, "HSE06": 1.82, "PBEsol": 1.66}], "agreement": {"margin": 0.1, "all methods": {"on_each_member's_sign": {"agree": 4, "disagree": 0}, "on_each_pair's_order": {"agree": 6, "disagree": 0}}, "HSE06 against r²SCAN": {"on_each_member's_sign": {"agree": 4, "disagree": 0}, "on_each_pair's_order": {"agree": 6, "disagree": 0}, "mean_difference": 0.035, "mean_absolute_difference_as_percent_of_the_mean_size": 5.4, "mean_absolute_difference_in_changes_between_members_as_percent_of_their_mean_size": 4.9}, "PBEsol against r²SCAN": {"on_each_member's_sign": {"agree": 4, "disagree": 0}, "on_each_pair's_order": {"agree": 6, "disagree": 0}, "mean_difference": -0.02, "mean_absolute_difference_as_percent_of_the_mean_size": 3.5, "mean_absolute_difference_in_changes_between_members_as_percent_of_their_mean_size": 2.8}}}]}